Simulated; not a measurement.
{"formula": "Fr2Cu2F7", "space_group": "C2/m", "property": "relaxed structure and formation energy", "method": {"name": "r²SCAN", "program": "dft", "known_error": "On oxides and halides in our tests, it missed measured formation enthalpies by 0.07 eV per atom and volumes by 1% on average."}, "notes": ["A learned potential took the relaxation's first steps, and DFT finished it. No distortion of lower symmetry was looked for, except any that an order of spins or orbitals brings, so the crystal may be unstable against one.", "The values with spin–orbit coupling rest on a further run, with no atom moved and the spins started along c. All the others leave it out.", "The hull is built from a list of measured and predicted phases of these elements, in the same method. Most of those were relaxed by a learned potential and then loosely by DFT, which in a few left the potential's cell as it was.", "A label such as F1 counts that element's sites, in the structure's order.", "The formation energy is relative to bcc Fr (a calculated form, as the solid has never been made), fcc Cu and F₂ molecules.", "Our list of phases has no other structure of this formula, so none was compared.", "Nearly all the compounds of Fr from which the hull is built are copies of like elements' compounds, so a missing competing phase is likelier than usual.", "Francium has no stable isotope, so this crystal is radioactive.", "r²SCAN can choose the wrong magnetic order, or give one to a crystal that really has none."], "caution": "Some of these results are doubtful; see the notes after them.", "values": {"formation_energy_eV_per_atom": -2.194, "energy_above_hull_meV_per_atom": 74, "band_gap_eV": 0.61, "gap_is_direct": false, "least_direct_gap_eV": 0.64, "density_g_per_cm3": 5.91, "volume_Å3_per_atom": 18.05, "magnetic_order": "ferromagnetic", "kind_of_order_is_decided_in_this_method": false, "net_moment_μB_per_formula_unit": 1.0, "formation_energy_with_spin_orbit_eV_per_atom": -2.195, "band_gap_with_spin_orbit_eV": 0.59, "dimensions_of_bonding": 3, "is_polar": false, "nearest_neighbours_Å": {"Cu–F": 1.79, "Fr–F": 3.11}, "neighbours": {"Fr": "10 F at 3.11 to 3.40 Å [2 more F at 4.00 Å]", "Cu": "6 F (4 at 1.79 to 1.89 and 2 at 2.46 to 2.52 Å)", "F1": "2 Cu at 1.89 Å (180° apart) and 4 Fr at 3.40 Å", "F2": "3 Cu (1 at 1.85, 1 at 2.46 and 1 at 2.52 Å) and 2 Fr at 3.11 Å", "F3": "1 Cu at 1.79 Å and 3 Fr (1 at 3.11, 1 at 3.17 and 1 at 3.18 Å)"}, "shortest_distances_of_other_pairs_Å": {"Cu–Cu": 3.12, "Fr–Cu": 3.86, "Fr–Fr": 3.9}, "lowest_mixture_of_other_formulas": [{"formula": "FrCu2F6", "space_group": "I4_1/amd", "share_of_atoms": 0.614, "formation_energy_eV_per_atom": -2.125, "structure_is_by_analogy": true}, {"formula": "Fr3CuF6", "space_group": "P-1", "share_of_atoms": 0.227, "formation_energy_eV_per_atom": -2.495, "structure_is_by_analogy": true}, {"formula": "Fr2CuF4", "space_group": "Cmce", "share_of_atoms": 0.159, "formation_energy_eV_per_atom": -2.49, "structure_is_by_analogy": true}], "energy_above_that_mixture_meV_per_atom": 74}, "structure": {"cell": {"a": 6.4, "b": 13.755, "c": 4.973, "beta": 114.93}, "sites": [["Fr", "4g", 0, 0.1688, 0], ["Cu", "4i", 0.3255, 0, 0.6661], ["F", "2c", 0, 0, 0.5], ["F", "4i", 0.3568, 0, 0.1767], ["F", "8j", 0.1825, 0.3696, 0.3359]], "relaxed_in": "r²SCAN", "before_relaxation": {"source": "a guess, made by putting other elements into another crystal's structure, with its cell estimated from like compounds, by learned potentials and a fit to DFT's volumes", "space_group": "C2/m", "cell": {"a": 6.432, "b": 13.451, "c": 5.051, "beta": 115.47}, "sites": [["Fr", "4g", 0, 0.1694, 0], ["Cu", "4i", 0.3276, 0, 0.6658], ["F", "2c", 0, 0, 0.5], ["F", "4i", 0.35, 0, 0.1746], ["F", "8j", 0.1829, 0.3651, 0.3371]]}}, "notes_on_the_results": {"notes": ["Another state ties with parallel spins, which are shown by convention.", "Through its 6 F, Cu shares edges with 2 Cu, and corners with 3 Cu (Cu–F–Cu 172 to 180°). That count leaves out Fr.", "The relaxed crystal is itself among the listed phases, one built by analogy with a form of Cs₂Cu₂F₇.", "The magnetic order is undecided, since the lowest states are too close to rank with confidence.", "The gap depends on the order: in r²SCAN and on the same k-points, another state, with opposed spins and no net moment, has a gap that is 0.07 eV wider.", "The band gap is indirect, from a point near k = (0.4, 0, −0.6) to the zone-boundary point k = (0, 1, 0.5). Both edges of the gap belong to the majority spin. The least direct gap within one spin lies at the zone-boundary point k = (0, 1, 0.5). Here k is in the reciprocal axes of the conventional cell.", "Without a U, the gap in r²SCAN of a compound with moments on an open d shell can be several times too narrow."]}, "run_times": {"relaxation_and_ground_state": ["The learned potential PET-MAD, first guess at the structure, which DFT may not use (11 atoms): 13 s on 4 vCPUs (AMD EPYC).", "r²SCAN single point, 8 runs (11 atoms): from 39 s (48 k-points, spin-polarised) to 2.0 min (64 k-points, spin-polarised, light settings) on 4 vCPUs (Intel Xeon), summing to 9.7 min.", "r²SCAN single point, 13 runs (spin-polarised): from 13 s (22 atoms, 30 k-points, light settings) to 70 s (22 atoms, 96 k-points) on 16 vCPUs (Intel Xeon), summing to 6.2 min.", "r²SCAN relaxation (11 atoms, 105 k-points, spin-polarised, 9 steps): 5.3 min on 16 vCPUs (Intel Xeon).", "r²SCAN single point with band energies, 3 runs (11 atoms, 192 k-points, spin-polarised): from 25 s (bands at 23 k-points) to 54 s (bands at 15 k-points) on 16 vCPUs (Intel Xeon), summing to 1.9 min.", "r²SCAN single point with band energies (11 atoms, 60 k-points, bands at 19 k-points, spin-polarised): 58 s on 4 vCPUs (Intel Xeon).", "r²SCAN+SOC single point with band energies (11 atoms, 60 k-points, bands at 19 k-points): 95 s on 16 vCPUs (Intel Xeon).", "Together these used 4.7 vCPU-hours."]}}